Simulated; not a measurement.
{"formula": "Ra2PtThO6", "space_group": "Fm-3m", "property": "effective masses", "method": {"name": "r²SCAN without spin–orbit coupling or phonons, as the bare bands' conductivity masses, averaged over each edge's carriers at 300 K", "program": "The DFT code and BoltzTraP2 26.3.1", "known_error": "We have no test on the bands of thorium, whose masses depend strongly on the functional."}, "notes": ["The distance to the next band is the least at one k-point, among the states within 0.1 eV of the edge.", "In reality an actinide's 5f bands are much changed by spin–orbit coupling and by correlation, which are left out, so the figures for any edge that is made of them are only a rough guide.", "The remaining notes are on the crystal's structure and ground state.", "Nearly all the compounds of Ra from which the hull is built are copies of like elements' compounds, so a missing competing phase is likelier than usual.", "In our tests on compounds of Rh, Ir, Pd, Pt or Au with oxygen or a halogen, the gap in r²SCAN was typically 30 to 50% narrower than HSE06's, which may itself be too wide.", "With spin–orbit coupling a gap in r²SCAN is usually too narrow, so it needn't be nearer the real one than the gap without."], "structure": {"cell": {"a": 8.614}, "sites": [["Ra", "8c", 0.25, 0.25, 0.25], ["Pt", "4a", 0, 0, 0], ["Th", "4b", 0.5, 0.5, 0.5], ["O", "24e", 0.2361, 0, 0]], "relaxed_in": "r²SCAN", "starting_structure": "a guess, made by putting other elements into another crystal's structure, with its cell estimated from like compounds, by learned potentials and a fit to DFT's volumes"}, "values": {"electron_mass_mₑ": 0.75, "electron_density_of_states_mass_mₑ": 4.1, "effective_density_of_conduction_states_at_300_K_per_cm3": 2.1e+20, "conduction_bottom_at": "Γ", "distance_to_the_next_conduction_band_eV": 0.0, "hole_mass_mₑ": 2.5, "hole_density_of_states_mass_mₑ": 11, "effective_density_of_valence_states_at_300_K_per_cm3": 8.8e+20, "valence_top_at": "X", "distance_to_the_next_valence_band_eV": 0.0}, "ground_state": {"method": "r²SCAN", "program": "dft", "energy_above_hull_meV_per_atom": 0, "magnetic_order": "none"}, "notes_on_the_results": {"notes": ["Two bands meet at the conduction bottom, to within 5 meV.", "Two bands meet at the valence top, to within 5 meV."]}, "run_times": {"this_property": ["r²SCAN single point with band energies, 4 runs (10 atoms, 4×4×4 k-mesh): from 7 s (bands at 1 k-point) to 20 s (bands at 98 k-points) on 4 vCPUs (Intel Xeon), summing to 56 s.", "r²SCAN single point with band energies, 3 runs (10 atoms, 4×4×4 k-mesh): from 16 s (bands at 320 k-points) to 23 s (bands at 246 k-points) on 16 vCPUs (Intel Xeon), summing to 56 s.", "BoltzTraP2, band interpolation and Boltzmann transport (10 atoms, 5 bands, 448 irreducible k-points): 15 s on 4 vCPUs (AMD EPYC).", "Together these used 20 vCPU-minutes."]}}